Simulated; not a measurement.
{"material": "I4/mmm XeF₂(110) on P6₃/mmc YCuO₂(10-10)", "family": "junctions of semiconductors and insulators", "design": {"substrate": "YCuO2", "film": "XeF2", "fit": 1}, "method": "Our DFT code. r²SCAN+rVV10 with PAW at 480 eV and a dipole correction, on two stoichiometric slabs that meet at one interface, in vacuum. A metal's slab is about 12 Å thick, and another's about 18 to 22 Å, or less in the densest crystals. The learned potential PET-MAD, with D3, thins the strained film, relaxes each slab's far face, and searches the placings of a few stored endings. It moves a magnetic metal, and some other magnets, only as a whole, and those thin as a usual metal does. For up to three pairs of endings, DFT then relaxes up to 6 Å on each side of the interface, with the rest of the film rigid, and the same atoms of each slab alone. The values are those of the pair with the highest work of separation less the cost of its two cuts, which is the potential's less what the bare slabs gain in DFT. Band edges are the unstrained bulk crystals' in HSE06, plus spin–orbit shifts from r²SCAN in VASP where an element is as heavy as Cu (in a magnet, only with Se, Br, Te or I). They are lined up by the atoms' potentials in each slab's middle, and followed to the interface along any field there. Where a metal's carriers enter r²SCAN's own bands, they are read just behind the relaxed atoms. The crystals were relaxed once beforehand in VASP's r²SCAN+rVV10, and PET-MAD ranked their faces.", "check_against_measurements": {"summary": "The valence offsets were compared with published measurements on 103 pairs, whatever face was measured, and the conduction offsets on 40, many of them derived from measured gaps. They were 0.91 and 0.93 eV off (root mean square). Half of the valence offsets were within 0.38 eV, but 19 missed by over 1 eV, and the worst by 3.9 eV. Sorted afterwards, those with a face that is said to be made neutral by a partly filled plane, or with a warning of a field, did no better than predicting no change, and those with a gap of over 6 eV were about 1.2 eV off. The work and the dipole are unchecked. About a fifth of the library was added after this comparison: most of its magnets, ordered alloys and semimetals, every crystal of over 24 atoms, and those with Pr, Nd or a noble gas.", "properties": {"valence offset": {"bar": "missed, with a mean error in a change of 0.92 eV, against a bar of 0.35 and 1.76 for predicting no change", "least_change_taken_as_resolved": "0.95 eV"}, "conduction offset": {"bar": "missed, with a mean error in a change of 0.70 eV, against a bar of 0.35 and 1.42 for predicting no change", "least_change_taken_as_resolved": "0.95 eV"}}}, "known_limit": "Our DFT code often warns that a k-mesh, which is shifted off Γ, lacks the crystal's symmetry. For 107 bulk crystals with that warning, the HSE06 gaps were within 0.1 eV of VASP's. Its effect on the slabs is untested.", "no_result": "In the learned potential PET-MAD the two crystals' atoms mix at once, so the search found no abrupt interface.", "run_times": ["HSE06 band edges of a bulk crystal in our DFT code, 2 runs (3 to 8 atoms): 7 to 12 s each on 16 vCPUs (AMD EPYC).", "r²SCAN+rVV10 potentials and edges of a bulk crystal in our DFT code, 2 runs (3 to 8 atoms): 5 to 6 s each on 16 vCPUs (AMD EPYC)."]}